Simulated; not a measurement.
{"formula": "ZnIn3AsTe4", "space_group": "P1", "property": "surface energy and band edges", "of": {"face": "(0 0 1)", "terminations": ["half a plane of Te, with Te at 1.35 Å and In at 2.18 Å beneath it as cut", "half a plane of Te, with In at 0.77 Å beneath it as cut"]}, "method": {"name": "r²SCAN+rVV10 on a slab", "program": "dft"}, "notes": ["The cut leaves half of one plane on each side, and a face that ends in a whole plane can have very different values.", "The cut breaks 4.7 In–Te (2.80 to 2.84 Å) and 1.2 Zn–Te (2.65 Å) bonds per nm², for the two new faces together.", "The slab's two sides differ, so its energy and stress are their means, and any pair of numbers is in the order of the terminations.", "The slab is bare and stoichiometric. A learned potential (PET-OMat) chose its cut.", "The values leave out spin–orbit coupling.", "The remaining notes are on the crystal's structure and ground state.", "Without spin–orbit coupling, a narrow gap in r²SCAN+rVV10 of a compound of Sb, Te, Hg or Tl can be too wide as well as too narrow.", "With spin–orbit coupling a gap in r²SCAN+rVV10 is usually too narrow, so it needn't be nearer the real one than the gap without."], "caution": "Some of these results are doubtful; see the notes after them.", "structure": {"cell": {"a": 6.144, "b": 7.514, "c": 7.537, "alpha": 80.52, "beta": 65.92, "gamma": 65.89}, "sites": [["Zn", "1a", 0, 0, 0], ["In", "1a", 0.2187, 0.3897, 0.1859], ["In", "1a", 0.6089, 0.192, 0.6133], ["In", "1a", 0.7928, 0.5871, 0.8097], ["As", "1a", 0.6764, 0.2766, 0.9063], ["Te", "1a", 0.085, 0.062, 0.2972], ["Te", "1a", 0.2682, 0.5254, 0.493], ["Te", "1a", 0.4283, 0.8893, 0.685], ["Te", "1a", 0.8185, 0.7157, 0.127]], "relaxed_in": "r²SCAN+rVV10", "starting_structure": "a guess, made by putting other elements into another crystal's structure, and relaxing or resizing it with learned potentials", "slab": {"atoms": 54, "thickness_A": 20.6, "surface_cell": {"a": 6.14, "b": 13.72, "gamma": 90.0}}}, "values": {"mean_surface_energy_J_per_m2": null, "ionisation_energy_eV": null, "electron_affinity_eV": null}, "ground_state": {"method": "r²SCAN+rVV10", "program": "dft", "energy_above_hull_meV_per_atom": 1, "magnetic_order": "none"}, "notes_on_the_results": {"notes": ["As cut, the slab has an electric field inside, from a polar cut or from charge that passes between its sides, and it wasn't relaxed. Another termination of this face needn't have one. Such a field tilts a slab's levels, and makes its energy depend on its thickness. So its figures are unreliable, and none is given as a value."], "on_the_method": {"known_error": "None applies, since it gives no value."}}, "run_times": {"this_property": ["The learned potential PET-OMat, first guess at the structure, which DFT may not use (9 atoms): 15 s on 4 vCPUs (AMD EPYC).", "The learned potential PET-OMat, screening and relaxations of candidate slabs, 6 runs (at most 128 atoms): from 43 s (1 face) to 4.3 min (18 faces) on 16 vCPUs, summing to 13 min.", "r²SCAN+rVV10 single point, 34 runs: from 17 s (18 atoms, 32 k-points) to 6.3 min (72 atoms, 32 k-points, cell with vacuum) on 16 vCPUs, summing to 55 min.", "r²SCAN+rVV10 single point, 6 runs (9 atoms): from 17 s (42 k-points) to 30 s (72 k-points) on 4 vCPUs (AMD EPYC), summing to 2.1 min.", "r²SCAN+rVV10 relaxation in a fixed cell, 4 runs (3 k-points, cell with vacuum): from 51 s (45 atoms, 6 steps) to 3.5 min (72 atoms, 5 steps) on 16 vCPUs (AMD EPYC), summing to 6.9 min.", "r²SCAN+rVV10 single point with band energies, 3 runs: from 10 s (9 atoms, 80 k-points, bands at 1 k-point) to 4.4 min (72 atoms, 6 k-points, bands at 17 k-points, cell with vacuum) on 16 vCPUs (AMD EPYC), summing to 6.7 min.", "r²SCAN+rVV10 single point with band energies (9 atoms, 36 k-points, bands at 1 k-point): 21 s on 4 vCPUs (AMD EPYC).", "HSE06 single point with band energies (9 atoms, 80 k-points, bands at 3 k-points): 30 s on 32 vCPUs (AMD EPYC).", "HSE06 single point, 2 runs (45 atoms, 2 k-points, cell with vacuum): 92 s to 3.0 min each on 16 vCPUs (AMD EPYC).", "Together these used 23 vCPU-hours.", "These runs were for 11 cuts of its faces together."]}}